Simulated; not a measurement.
{"subject": "Diffusion of Cl in place of Co, with one Co vacancy, along the Σ11 (113)[1-10] symmetric tilt boundary of CoSi2 (fluorite)", "series": ["Vacancies, alone or with a guest, diffusing along the Σ11 (113)[1-10] symmetric tilt boundary of CoSi2 (fluorite), in which the moving element changes", "Diffusion of Cl in place of Co, with one Co vacancy, along grain boundaries of CoSi2 (fluorite), in which the boundary changes"], "method": "Plane-wave PAW r²SCAN, at a cutoff of 510 eV, with no spin–orbit coupling, zero-point energy, tunnelling or entropy. The periodic cell has 180 sites and one defect, 8.4 Å from its images. Its size is fixed, as are the atoms at its second boundary, 12.1 Å away. The perfect crystal's cell has 96 sites, and meshes that are about as dense. The perfect crystal's lowest form was also relaxed in r²SCAN in a cell of 324 sites. That changes its lowest energy by -0.16 eV in r²SCAN, and the segregation energies count from there. PBEsol and RPBE take r²SCAN's change. The perfect crystal's barriers are still the smaller cell's. A learned potential proposed the defect's forms and the hops between them, some of several atoms at once, within about 4.5 Å of the boundary. An optimiser of ours then relaxed on r²SCAN's forces the forms that might be lowest, and the forms and saddles of the lowest routes, aiming at 0.03 eV/Å, on 4 k-points and with a Gaussian smearing of 0.25 eV. Those runs had no spin. It passed by those of the host's hops that the potential, corrected by the case's DFT results, put about 0.3 eV or more under their route's top. For some lesser hop it found only a path that stays under the route's top, and no saddle. Hops in which atoms pass from site to site in a ring round the cell, or that take an antisite about half its width from the rest of the defect, were left out. Each relaxed hop was traced from end to end, in steps that move no atom by more than about 1 Å, so a short one may have no points but its ends and its top. No frequencies were calculated. Each energy is a single point on 25 k-points, with a search for lower electronic states, extrapolated from a smearing of 0.15 eV. There the program solves a few k-points and interpolates to the rest, and the search's trials take a coarser mesh. The other methods are such single points on r²SCAN's deciding structures, on 25 k-points, scaled to their own volume of CoSi2: PBEsol (390 eV, lengths × 0.9993) and RPBE (390 eV, lengths × 1.0144). Lengths, charges and moments are r²SCAN's. A route is a chain of hops that carries Cl on without end, at least partly along the named direction, and its migration barrier is its highest point over that defect's lowest form. A guest and its vacancy or extra atom travel together, within about half the cell's width, so routes on which they part are left out. Of the host's atoms only Co was sent from site to site, so forms and routes with antisites weren't sought, though any that turned up count. They could raise or lower the barrier. Each migration barrier counts from the lowest state in its own cell, so where the boundary binds the mover it can have a higher one than the crystal and still carry more.", "known_errors": "In random cases without a gap, a second search, twice as hard and on another potential, changed the easiest direction's value by 0.03 eV on average (2% of the mean value), and by over 0.1 eV in 4 of 32, and the other direction's by 0.02 eV on average (1% of the mean value), and by over 0.1 eV in 3 of 32. In tests, mostly of metals' grain boundaries, a new search in a cell of about twice the area changed the easiest direction's value by 0.15 eV on average (8% of the mean value), and by over 0.1 eV in 7 of 12, and the other direction's by 0.13 eV on average (6% of the mean value), and by over 0.1 eV in 3 of 11. One ordered boundary or interface at 0 K isn't a real one, which is more disordered and has many routes. ", "lab_check": "Too few measurements could be compared to pass or fail our migration barriers in conducting compounds. The mean error of r²SCAN was 1.56 eV for 3 loosely measured activation energies of guests in films of TiN (205% of their size, with all of ours too high). Such measurements disagree widely, and a film may have open gaps between its grains.", "clean_boundary": {"method": "r²SCAN", "crystal": "fluorite", "sigma": 11, "disorientation_deg": 50.48, "energy_J_m2": 1.024, "excess_volume_A": 0.06, "roomiest_hole_radius_A": 2.29, "roomiest_hole_radius_in_the_bulk_A": 2.3, "repeat_in_coincidence_cells": 2, "found_by": "A search of 2,272 trials on interatomic potentials, ranked by the learned PET-MAD, varied the grains' slide, the boundary's number of atoms and its repeat, at the crystal's composition. r²SCAN relaxed the lowest candidates, and this is the lowest of those that ended soundly, or the simplest that ties with it."}, "doubts": ["At the boundary a lone Co vacancy's lowest route passes through antisites in r²SCAN. Those weren't sought systematically beside the guest, so the guest's barrier may be too high, and its values don't compare with that vacancy's.", "Some of these results are doubtful; see the notes after them."], "in_the_perfect_crystal": [{"defect": "Cl in place of Co, with one Co vacancy", "searched": {"PET-MAD": {"starts": 104, "forms": 29, "paths": 305}, "r²SCAN": {"forms": 4, "paths": 5, "further_tops_looked_at": 3}}, "forms": [{"form": "A", "Cl": {"neighbours_A": {"Si": [2.46, 2.46, 2.59, 2.59, 2.59, 2.6, 2.79, 2.79]}, "next_atom_beyond_those_A": 3.57, "Voronoi_volume_A3": 15.3, "from_the_nearest_Co_site_A": 0.24, "Bader_charge_e": -0.9}, "emptiest_Co_site_before_it_was_emptied": {"neighbours_A": {"Si": [2.3, 2.3, 2.3, 2.3, 2.3, 2.3, 2.3, 2.3]}, "next_atom_beyond_those_A": 3.76, "Voronoi_volume_A3": 10.6}, "nearest_atom_to_that_site_now_A": 1.92, "Cl_to_that_A": 4.0, "over_the_lowest_form_eV": {"r²SCAN": 0.0}}, {"form": "B", "Cl": {"neighbours_A": {"Si": [2.21, 2.41, 2.42, 2.66, 2.74, 2.84]}, "next_atom_beyond_those_A": 2.92, "Voronoi_volume_A3": 15.4, "from_the_nearest_Co_site_A": 0.58, "Bader_charge_e": -0.98}, "emptiest_Co_site_before_it_was_emptied": {"neighbours_A": {"Si": [2.3, 2.3, 2.3, 2.3, 2.3, 2.3, 2.3, 2.3]}, "next_atom_beyond_those_A": 3.76, "Voronoi_volume_A3": 10.6}, "nearest_atom_to_that_site_now_A": 1.95, "Cl_to_that_A": 4.14, "host_atoms_well_off_their_sites": 1, "over_the_lowest_form_eV": {"r²SCAN": 1.51}}, {"form": "C", "Cl": {"neighbours_A": {"Si": [2.14], "Co": [2.19]}, "next_atom_beyond_those_A": 2.72, "Voronoi_volume_A3": 17.4, "from_the_nearest_Co_site_A": 1.86, "Bader_charge_e": -0.8}, "antisites": ["Si on Co, 3.8 Å from the empty site"], "atoms_between_sites": ["Cl", "Co"], "element_of_the_empty_site": "Co", "emptiest_Co_site_before_it_was_emptied": {"neighbours_A": {"Si": [2.3, 2.3, 2.3, 2.3, 2.3, 2.3, 2.3, 2.3]}, "next_atom_beyond_those_A": 3.76, "Voronoi_volume_A3": 10.6}, "nearest_atom_to_that_site_now_A": 0.04, "Cl_to_that_A": 2.73, "host_atoms_well_off_their_sites": 2, "over_the_lowest_form_eV": {"r²SCAN": 1.89}}, {"form": "D", "Cl": {"neighbours_A": {"Si": [2.22, 2.53, 2.53, 2.69, 2.76, 2.81, 2.95], "Co": [2.93]}, "next_atom_beyond_those_A": 3.27, "Voronoi_volume_A3": 16.9, "from_the_nearest_Co_site_A": 0.41, "Bader_charge_e": -0.88}, "antisites": ["Si on Co, 2.3 Å from the empty site"], "atoms_between_sites": ["Co"], "element_of_the_empty_site": "Si", "emptiest_Co_site_before_it_was_emptied": {"neighbours_A": {"Si": [2.3, 2.3, 2.3, 2.3, 2.3, 2.3, 2.3, 2.3]}, "next_atom_beyond_those_A": 3.76, "Voronoi_volume_A3": 10.6}, "nearest_atom_to_that_site_now_A": 0.23, "Cl_to_that_A": 3.4, "host_atoms_well_off_their_sites": 2, "over_the_lowest_form_eV": {"r²SCAN": 2.41}}], "main_hops": [{"hop": 1, "between_forms": ["C", "D"], "atoms_that_move_A": [["Cl", 1.76]], "Cl_at_the_top": {"neighbours_A": {"Si": [2.14]}, "next_atom_beyond_those_A": 2.68, "Voronoi_volume_A3": 17.8, "Bader_charge_e": -0.85}, "top_over_its_two_ends_eV": {"r²SCAN": [0.55, 0.03]}, "top_over_the_lowest_form_eV": {"r²SCAN": 2.44}}, {"hop": 2, "between_forms": ["A", "B"], "atoms_that_move_A": [["Co", 2.5]], "Co_at_the_top": {"neighbours_A": {"Si": [2.12, 2.12, 2.14, 2.26]}, "next_atom_beyond_those_A": 2.71, "Voronoi_volume_A3": 13.4, "Bader_charge_e": -0.84}, "top_over_its_two_ends_eV": {"r²SCAN": [2.72, 1.21]}, "top_over_the_lowest_form_eV": {"r²SCAN": 2.72}}], "lowest_route_in_any_direction": {"hops_in_a_repeat": 22, "repeat_A": 3.76, "highest_hop": 2, "migration_barrier_eV": {"r²SCAN": 2.72, "PBEsol": 2.62, "RPBE": 2.36}}}], "at_the_boundary": [{"defect": "Cl in place of Co, with one Co vacancy", "searched": {"PET-MAD": {"starts": 646, "forms": 460, "paths": 380}, "r²SCAN": {"forms": 48, "paths": 28, "further_tops_looked_at": 17}}, "forms": [{"form": "A", "Cl": {"height_A": 0.04, "neighbours_A": {"Co": [2.25, 2.33], "Si": [2.27, 2.28]}, "next_atom_beyond_those_A": 2.84, "Voronoi_volume_A3": 15.3, "from_the_nearest_Co_site_A": 1.67, "moment_muB": 0.01}, "emptiest_Co_site_before_it_was_emptied": {"height_A": 1.31, "neighbours_A": {"Si": [2.29, 2.31, 2.32, 2.34, 2.35, 2.39, 2.47], "Co": [2.54, 2.62, 2.64, 2.73, 2.73]}, "next_atom_beyond_those_A": 3.49, "Voronoi_volume_A3": 10.9}, "nearest_atom_to_that_site_now_A": 2.14, "Cl_to_that_A": 5.67, "over_the_lowest_form_eV": {"r²SCAN": 0.0}}, {"form": "B", "Cl": {"height_A": 0.04, "neighbours_A": {"Si": [2.2, 2.41, 2.64, 2.66], "Co": [2.31, 2.67]}, "next_atom_beyond_those_A": 2.95, "Voronoi_volume_A3": 14.2, "from_the_nearest_Co_site_A": 1.3}, "emptiest_Co_site_before_it_was_emptied": {"height_A": 1.31, "neighbours_A": {"Si": [2.29, 2.31, 2.32, 2.34, 2.35, 2.39, 2.47], "Co": [2.54, 2.62, 2.64, 2.73, 2.73]}, "next_atom_beyond_those_A": 3.49, "Voronoi_volume_A3": 10.9}, "nearest_atom_to_that_site_now_A": 2.09, "Cl_to_that_A": 6.49, "over_the_lowest_form_eV": {"r²SCAN": 0.08}}, {"form": "C", "Cl": {"height_A": 0.27, "neighbours_A": {"Si": [2.07, 2.39]}, "next_atom_beyond_those_A": 2.84, "Voronoi_volume_A3": 18.9, "from_the_nearest_Co_site_A": 1.01, "moment_muB": 0.0}, "emptiest_Co_site_before_it_was_emptied": {"height_A": 1.31, "neighbours_A": {"Si": [2.29, 2.31, 2.32, 2.34, 2.35, 2.39, 2.47], "Co": [2.54, 2.62, 2.64, 2.73, 2.73]}, "next_atom_beyond_those_A": 3.49, "Voronoi_volume_A3": 10.9}, "nearest_atom_to_that_site_now_A": 2.22, "Cl_to_that_A": 2.55, "over_the_lowest_form_eV": {"r²SCAN": 0.69}}, {"form": "D", "Cl": {"height_A": 0.19, "neighbours_A": {"Si": [2.19], "Co": [2.25, 2.26, 2.33]}, "next_atom_beyond_those_A": 3.04, "Voronoi_volume_A3": 15.6, "from_the_nearest_Co_site_A": 1.86, "moment_muB": 0.01}, "antisites": ["Si on Co, 4.5 Å from the empty site"], "atoms_between_sites": ["Cl", "Co"], "element_of_the_empty_site": "Co", "emptiest_Co_site_before_it_was_emptied": {"height_A": 1.31, "neighbours_A": {"Si": [2.29, 2.31, 2.32, 2.34, 2.35, 2.39, 2.47], "Co": [2.54, 2.62, 2.64, 2.73, 2.73]}, "next_atom_beyond_those_A": 3.49, "Voronoi_volume_A3": 10.9}, "nearest_atom_to_that_site_now_A": 1.92, "Cl_to_that_A": 4.28, "host_atoms_well_off_their_sites": 2, "over_the_lowest_form_eV": {"r²SCAN": 1.23}}, {"form": "E", "Cl": {"height_A": 0.04, "neighbours_A": {"Si": [2.28, 2.34], "Co": [2.31, 2.33]}, "next_atom_beyond_those_A": 2.82, "Voronoi_volume_A3": 15.6, "from_the_nearest_Co_site_A": 1.64}, "emptiest_Co_site_before_it_was_emptied": {"height_A": 0.03, "neighbours_A": {"Si": [2.37, 2.4, 2.43, 2.45, 2.46, 2.49, 2.52, 2.56, 2.58], "Co": [2.73]}, "next_atom_beyond_those_A": 3.63, "Voronoi_volume_A3": 12.2}, "nearest_atom_to_that_site_now_A": 2.42, "Cl_to_that_A": 5.66, "over_the_lowest_form_eV": {"r²SCAN": 1.71}}, {"form": "F", "Cl": {"height_A": 2.09, "neighbours_A": {"Co": [2.13, 2.17], "Si": [2.38, 2.44, 2.45]}, "next_atom_beyond_those_A": 2.73, "Voronoi_volume_A3": 14.1, "from_the_nearest_Co_site_A": 1.96}, "emptiest_Co_site_before_it_was_emptied": {"height_A": 1.31, "neighbours_A": {"Si": [2.29, 2.31, 2.32, 2.34, 2.35, 2.39, 2.47], "Co": [2.54, 2.62, 2.64, 2.73, 2.73]}, "next_atom_beyond_those_A": 3.49, "Voronoi_volume_A3": 10.9}, "nearest_atom_to_that_site_now_A": 1.88, "Cl_to_that_A": 3.89, "host_atoms_well_off_their_sites": 1, "over_the_lowest_form_eV": {"r²SCAN": 1.72}}, {"form": "G", "Cl": {"height_A": 0.92, "neighbours_A": {"Co": [2.14, 2.24], "Si": [2.32]}, "next_atom_beyond_those_A": 2.58, "Voronoi_volume_A3": 15.4, "from_the_nearest_Co_site_A": 1.3}, "emptiest_Co_site_before_it_was_emptied": {"height_A": 1.31, "neighbours_A": {"Si": [2.29, 2.31, 2.32, 2.34, 2.35, 2.39, 2.47], "Co": [2.54, 2.62, 2.64, 2.73, 2.73]}, "next_atom_beyond_those_A": 3.49, "Voronoi_volume_A3": 10.9}, "nearest_atom_to_that_site_now_A": 2.12, "Cl_to_that_A": 5.32, "host_atoms_well_off_their_sites": 2, "over_the_lowest_form_eV": {"r²SCAN": 2.51}}, {"form": "H", "Cl": {"height_A": 0.08, "neighbours_A": {"Co": [2.25, 2.3, 2.33], "Si": [2.51, 2.7, 2.72, 2.73]}, "next_atom_beyond_those_A": 3.02, "Voronoi_volume_A3": 15.3, "from_the_nearest_Co_site_A": 2.08, "moment_muB": 0.01}, "emptiest_Co_site_before_it_was_emptied": {"height_A": 3.58, "neighbours_A": {"Si": [2.23, 2.24, 2.3, 2.3, 2.31, 2.33, 2.33, 2.35]}, "next_atom_beyond_those_A": 3.65, "Voronoi_volume_A3": 10.6}, "nearest_atom_to_that_site_now_A": 1.39, "Cl_to_that_A": 3.51, "host_atoms_well_off_their_sites": 1, "over_the_lowest_form_eV": {"r²SCAN": 2.96}}], "main_hops": [{"hop": 1, "between_forms": ["E", "C"], "atoms_that_move_A": [["Co", 3.27], ["Cl", 1.86]], "Cl_at_the_top": {"height_A": 0.05, "neighbours_A": {"Si": [2.25, 2.3], "Co": [2.31]}, "next_atom_beyond_those_A": 2.91, "Voronoi_volume_A3": 17.5}, "top_over_its_two_ends_eV": {"r²SCAN": [1.24, 2.25]}, "top_over_the_lowest_form_eV": {"r²SCAN": 2.94}}, {"hop": 2, "between_forms": ["D", "H"], "atoms_that_move_A": [["Co", 2.19], ["Si", 1.38], ["Si", 1.36]], "Co_at_the_top": {"height_A": 1.24, "neighbours_A": {"Si": [2.06, 2.22, 2.23], "Cl": [2.08], "Co": [2.36, 2.61]}, "next_atom_beyond_those_A": 3.03, "Voronoi_volume_A3": 11.8, "moment_muB": 0.74}, "top_over_its_two_ends_eV": {"r²SCAN": [2.48, 0.75]}, "top_over_the_lowest_form_eV": {"r²SCAN": 3.71}}, {"hop": 3, "between_forms": ["one that isn't listed", "one that isn't listed"], "atoms_that_move_A": [["Co", 2.35], ["Co", 1.74], ["Si", 1.45]], "Co_at_the_top": {"height_A": 2.59, "neighbours_A": {"Si": [2.12, 2.17, 2.3], "Co": [2.27]}, "next_atom_beyond_those_A": 2.56, "Voronoi_volume_A3": 13.2, "moment_muB": 0.57}, "top_over_the_lowest_form_eV": {"r²SCAN": 3.74}}, {"hop": 4, "between_forms": ["F", "G"], "atoms_that_move_A": [["Cl", 2.89], ["Si", 2.13], ["Si", 1.49], ["Si", 1.29]], "Cl_at_the_top": {"height_A": 1.74, "neighbours_A": {"Co": [2.07, 2.71, 2.73], "Si": [2.36, 2.38, 2.54]}, "next_atom_beyond_those_A": 2.91, "Voronoi_volume_A3": 14.3}, "top_over_its_two_ends_eV": {"r²SCAN": [2.14, 1.34]}, "top_over_the_lowest_form_eV": {"r²SCAN": 3.85}}], "lowest_route_along_[1-10]": {"hops_in_a_repeat": 19, "repeat_A": {"[1-10]": 7.52, "[33-2]": 0.0}, "highest_hop": 2, "migration_barrier_eV": {"r²SCAN": 3.71, "PBEsol": 3.55, "RPBE": 3.29}}, "lowest_route_along_[33-2]": {"hops_in_a_repeat": 18, "repeat_A": {"[1-10]": 1.88, "[33-2]": 6.23}, "highest_hop": 4, "migration_barrier_eV": {"r²SCAN": 3.85, "PBEsol": 3.55, "RPBE": 3.29}}}], "result": {"in the perfect crystal": {"migration_barrier_eV": {"r²SCAN": 2.72, "PBEsol": 2.62, "RPBE": 2.36}}, "along [1-10]": {"migration_barrier_eV": {"r²SCAN": 3.71, "PBEsol": 3.55, "RPBE": 3.29}}, "along [33-2]": {"migration_barrier_eV": {"r²SCAN": 3.85, "PBEsol": 3.55, "RPBE": 3.29}}, "segregation_energy_eV_negative_if_bound": {"r²SCAN": -2.42, "PBEsol": -2.27, "RPBE": -2.08}, "easiest_top_over_the_lowest_state_in_the_perfect_crystal_eV": {"r²SCAN": 1.29, "PBEsol": 1.28, "RPBE": 1.21}, "easiest_direction_less_the_perfect_crystal_eV": {"r²SCAN": 0.99, "PBEsol": 0.93, "RPBE": 0.93}, "agreement": "The methods agree on the sign. In r²SCAN, PBEsol and RPBE the migration barrier is higher along the boundary. They span 0.06 eV, or 6% of the largest.", "with_the_segregation_energy_counted": {"about": "That difference plus the segregation energy is the change in the activation energy of the flux that this defect carries, while it's dilute and in equilibrium with the perfect crystal. A strongly bound one soon fills its sites, and then gains less. Another defect may carry more.", "easiest_direction_less_the_perfect_crystal_eV": {"r²SCAN": -1.43, "PBEsol": -1.34, "RPBE": -1.15}, "agreement": "The methods agree on the sign. In r²SCAN, PBEsol and RPBE that flux has a lower activation energy along the boundary. They span 0.28 eV, or 20% of the largest."}, "log10_rates": {"about": "The common logarithm of (kT/h) exp(−E/kT), per second, with that migration barrier as E. The prefactor is assumed, and entropies and correlation are left out, so it may be off by a few powers of ten. It's for a defect that is already there.", "at_100_C": {"easiest direction": {"r²SCAN": -37.2, "PBEsol": -35.1, "RPBE": -31.5, "spread": 5.7}, "perfect crystal": {"r²SCAN": -23.8, "PBEsol": -22.5, "RPBE": -19.0, "spread": 4.8}}, "at_400_C": {"easiest direction": {"r²SCAN": -14.6, "PBEsol": -13.4, "RPBE": -11.5, "spread": 3.1}, "perfect crystal": {"r²SCAN": -7.2, "PBEsol": -6.5, "RPBE": -4.5, "spread": 2.7}}}}, "structures": {"of": "Cl in place of Co, with one Co vacancy, at the boundary, relaxed in r²SCAN", "cell_A": [[9.3966, 6.233, 0.0], [-5.638, 6.233, 0.0], [0.0, 0.0, 24.167]], "boundary_at_z_A": 12.08, "symbols": "Si Si Si Si Si Si Si Si Si Si Si Si Si Si Si Si Si Si Si Si Co Co Co Co Co Co Si Si Si Si Si Si Si Si Si Si Si Si Si Si Si Si Si Si Si Si Si Si Si Si Si Si Si Si Si Si Si Si Si Si Si Si Si Si Si Si Si Si Si Si Si Si Si Si Si Si Si Si Si Si Si Si Si Si Si Si Si Si Si Si Si Si Si Si Si Si Si Si Si Si Si Si Si Si Si Si Si Si Si Si Si Si Si Si Si Si Si Si Si Si Si Si Si Si Si Si Co Co Co Co Co Co Co Co Co Co Co Co Co Co Co Co Co Co Co Co Co Co Co Co Co Co Co Co Co Co Co Co Co Co Co Co Co Co Co Co Co Co Co Co Co Co Co Co Co Co Co Co Cl", "lowest_form_A": [[5.77, 3.02, 0.04], [1.75, 3.0, 0.04], [3.74, 4.72, 1.1], [7.53, 4.78, 1.14], [3.75, 0.21, 1.38], [7.53, 0.15, 1.49], [1.9, 6.19, 22.57], [3.75, 0.09, 22.69], [7.52, 4.69, 23.04], [3.75, 4.53, 23.04], [7.65, 9.26, 0.04], [3.63, 9.23, 0.04], [5.62, 10.95, 1.1], [9.41, 11.02, 1.14], [5.63, 6.44, 1.38], [9.41, 6.39, 1.49], [3.78, 12.42, 22.57], [5.63, 6.33, 22.69], [9.4, 10.92, 23.04], [5.63, 10.76, 23.04], [7.51, 2.23, 22.85], [1.81, 0.6, 24.09], [5.7, 0.65, 24.14], [9.39, 8.46, 22.85], [3.69, 6.83, 24.09], [7.58, 6.89, 24.14], [5.64, 1.79, 2.28], [1.88, 1.76, 2.29], [3.77, 3.48, 3.26], [7.51, 3.48, 3.28], [1.88, 5.18, 4.05], [5.64, 5.18, 4.05], [1.88, 0.63, 4.72], [5.63, 0.63, 4.72], [3.75, 2.3, 5.54], [7.52, 2.32, 5.54], [1.88, 4.01, 6.41], [5.64, 4.03, 6.42], [3.78, 5.7, 7.23], [7.55, 5.7, 7.26], [7.51, 1.18, 7.88], [3.75, 1.16, 7.92], [1.87, 2.84, 8.72], [5.65, 2.86, 8.72], [7.54, 4.57, 9.74], [3.83, 4.54, 9.64], [7.67, 0.1, 10.15], [5.68, 6.15, 10.52], [1.89, 1.64, 10.92], [5.6, 1.54, 10.91], [4.01, 3.19, 12.05], [7.54, 3.29, 12.05], [5.6, 1.51, 13.18], [1.89, 1.61, 13.16], [5.68, 6.12, 13.57], [2.04, 6.29, 13.93], [3.83, 4.5, 14.45], [7.54, 4.53, 14.34], [5.65, 2.81, 15.38], [1.87, 2.79, 15.38], [7.52, 1.13, 16.2], [3.75, 1.1, 16.15], [7.55, 5.63, 16.83], [3.78, 5.62, 16.87], [5.64, 3.96, 17.66], [1.88, 3.94, 17.68], [7.52, 2.22, 18.54], [3.75, 2.21, 18.54], [5.64, 0.53, 19.34], [1.87, 0.53, 19.34], [1.88, 5.07, 20.05], [5.65, 5.07, 20.05], [7.51, 3.4, 20.77], [3.77, 3.36, 20.83], [1.95, 1.63, 21.77], [5.56, 1.65, 21.79], [7.52, 8.03, 2.28], [3.76, 8.0, 2.29], [5.64, 9.71, 3.26], [9.38, 9.7, 3.27], [3.76, 11.41, 4.04], [7.51, 11.42, 4.05], [3.77, 6.86, 4.73], [7.51, 6.86, 4.72], [5.64, 8.54, 5.54], [9.4, 8.54, 5.54], [3.76, 10.27, 6.44], [7.5, 10.25, 6.41], [5.61, 11.94, 7.24], [9.38, 11.94, 7.23], [9.39, 7.38, 7.94], [5.65, 7.39, 7.93], [3.77, 9.1, 8.72], [7.52, 9.09, 8.71], [9.31, 10.76, 9.62], [5.64, 10.78, 9.72], [9.45, 6.13, 10.6], [7.46, 12.42, 10.42], [3.81, 7.86, 10.93], [7.52, 7.8, 10.89], [5.75, 9.48, 12.05], [9.05, 9.41, 12.05], [7.52, 7.78, 13.19], [3.82, 7.82, 13.16], [7.46, 12.39, 13.67], [3.81, 12.34, 13.5], [5.64, 10.74, 14.36], [9.32, 10.72, 14.47], [7.52, 9.03, 15.38], [3.77, 9.04, 15.37], [9.4, 7.32, 16.13], [5.65, 7.33, 16.14], [9.38, 11.87, 16.86], [5.61, 11.86, 16.87], [7.5, 10.18, 17.68], [3.77, 10.19, 17.64], [9.4, 8.44, 18.53], [5.64, 8.44, 18.54], [7.52, 6.76, 19.34], [3.76, 6.76, 19.34], [3.75, 11.3, 20.06], [7.52, 11.3, 20.06], [9.39, 9.63, 20.77], [5.64, 9.59, 20.84], [3.83, 7.86, 21.77], [7.44, 7.88, 21.79], [5.64, 4.11, 2.03], [1.87, 4.04, 2.05], [3.76, 1.2, 3.44], [7.52, 1.2, 3.48], [3.76, 4.61, 5.24], [7.52, 4.62, 5.26], [1.87, 1.72, 6.73], [5.63, 1.73, 6.73], [5.68, 5.14, 8.49], [1.87, 5.11, 8.46], [7.51, 2.26, 10.01], [3.76, 2.28, 9.94], [7.55, 5.68, 12.04], [4.02, 5.63, 12.04], [3.76, 2.25, 14.15], [7.51, 2.22, 14.08], [5.68, 5.08, 15.6], [1.87, 5.06, 15.62], [5.63, 1.66, 17.35], [1.87, 1.64, 17.35], [7.53, 4.52, 18.82], [3.76, 4.5, 18.87], [3.76, 1.07, 20.6], [7.52, 1.08, 20.59], [1.85, 3.91, 22.09], [5.66, 3.96, 22.1], [7.52, 10.34, 2.03], [3.75, 10.28, 2.05], [5.64, 7.43, 3.45], [9.4, 7.43, 3.48], [5.63, 10.84, 5.23], [9.39, 10.84, 5.24], [3.77, 7.96, 6.74], [7.52, 7.96, 6.73], [7.47, 11.36, 8.44], [3.76, 11.36, 8.55], [9.4, 8.48, 9.98], [5.65, 8.49, 9.96], [8.95, 11.8, 12.04], [5.73, 11.87, 12.04], [5.66, 8.46, 14.12], [9.4, 8.45, 14.11], [7.47, 11.31, 15.64], [3.76, 11.31, 15.54], [7.53, 7.88, 17.35], [3.77, 7.89, 17.34], [9.4, 10.75, 18.84], [5.63, 10.74, 18.88], [5.64, 7.3, 20.6], [9.4, 7.31, 20.6], [3.73, 10.14, 22.09], [7.54, 10.2, 22.1], [1.75, 5.08, 12.04]], "top_of_the_easiest_route_A": [[5.77, 3.02, 0.04], [1.75, 3.0, 0.04], [3.74, 4.72, 1.1], [7.53, 4.78, 1.14], [3.75, 0.21, 1.38], [7.53, 0.15, 1.49], [1.9, 6.19, 22.57], [3.75, 0.09, 22.69], [7.52, 4.69, 23.04], [3.75, 4.53, 23.04], [7.65, 9.26, 0.04], [3.63, 9.23, 0.04], [5.62, 10.95, 1.1], [9.41, 11.02, 1.14], [5.63, 6.44, 1.38], [9.41, 6.39, 1.49], [3.78, 12.42, 22.57], [5.63, 6.33, 22.69], [9.4, 10.92, 23.04], [5.63, 10.76, 23.04], [7.51, 2.23, 22.85], [1.81, 0.6, 24.09], [5.7, 0.65, 24.14], [9.39, 8.46, 22.85], [3.69, 6.83, 24.09], [7.58, 6.89, 24.14], [5.64, 1.8, 2.27], [1.88, 1.77, 2.28], [3.77, 3.48, 3.24], [7.5, 3.48, 3.27], [1.88, 5.18, 4.03], [5.64, 5.2, 4.02], [1.87, 0.64, 4.69], [5.63, 0.65, 4.67], [3.75, 2.34, 5.47], [7.52, 2.33, 5.53], [1.92, 4.01, 6.36], [5.63, 4.04, 6.43], [3.8, 5.72, 7.21], [7.46, 5.69, 7.24], [7.54, 1.18, 7.9], [3.75, 1.27, 7.78], [1.9, 2.86, 8.67], [5.61, 2.84, 8.75], [7.47, 4.49, 9.71], [3.74, 4.49, 9.74], [7.46, -0.2, 10.56], [5.67, 6.14, 10.6], [1.78, 1.53, 10.87], [5.57, 1.34, 10.87], [3.79, 3.17, 12.01], [7.61, 3.25, 12.04], [5.73, 1.7, 13.12], [1.82, 1.53, 13.17], [5.68, 6.09, 13.48], [2.02, 6.2, 13.77], [3.78, 4.5, 14.37], [7.53, 4.55, 14.39], [5.64, 2.81, 15.37], [1.91, 2.8, 15.4], [7.53, 1.11, 16.16], [3.75, 1.12, 16.21], [7.48, 5.64, 16.87], [3.82, 5.63, 16.89], [5.64, 3.96, 17.66], [1.9, 3.94, 17.71], [7.52, 2.22, 18.54], [3.77, 2.22, 18.56], [5.65, 0.54, 19.34], [1.87, 0.53, 19.36], [1.89, 5.07, 20.07], [5.65, 5.07, 20.08], [7.51, 3.39, 20.78], [3.77, 3.35, 20.85], [1.96, 1.63, 21.78], [5.56, 1.65, 21.8], [7.52, 8.03, 2.27], [3.76, 8.0, 2.27], [5.65, 9.73, 3.28], [9.38, 9.7, 3.27], [3.77, 11.41, 4.06], [7.52, 11.43, 4.02], [3.77, 6.88, 4.7], [7.5, 6.86, 4.69], [5.63, 8.53, 5.51], [9.37, 8.52, 5.52], [3.73, 10.25, 6.4], [7.52, 10.2, 6.42], [5.58, 11.96, 7.26], [9.52, 12.03, 7.08], [9.36, 7.38, 7.89], [5.6, 7.36, 7.96], [3.7, 9.08, 8.71], [7.42, 9.04, 8.66], [9.38, 10.68, 8.99], [5.43, 10.82, 9.74], [9.21, 6.28, 10.35], [7.36, 12.28, 9.57], [3.7, 7.75, 10.88], [7.48, 7.96, 10.95], [5.16, 9.44, 12.05], [9.59, 9.42, 12.15], [7.54, 7.84, 13.19], [3.76, 7.78, 13.19], [7.91, 12.49, 13.92], [3.71, 12.41, 13.75], [5.58, 10.66, 14.64], [9.49, 10.72, 14.52], [7.51, 9.04, 15.39], [3.77, 9.03, 15.42], [9.4, 7.33, 16.19], [5.64, 7.32, 16.14], [9.43, 11.87, 16.88], [5.63, 11.87, 16.94], [7.51, 10.17, 17.72], [3.76, 10.16, 17.72], [9.39, 8.45, 18.55], [5.64, 8.44, 18.56], [7.52, 6.76, 19.35], [3.76, 6.76, 19.36], [3.74, 11.3, 20.07], [7.53, 11.3, 20.07], [9.39, 9.62, 20.78], [5.64, 9.58, 20.86], [3.83, 7.86, 21.78], [7.44, 7.88, 21.8], [5.64, 4.1, 2.02], [1.87, 4.04, 2.05], [3.76, 1.2, 3.43], [7.52, 1.21, 3.47], [3.78, 4.62, 5.21], [7.5, 4.62, 5.23], [1.86, 1.72, 6.7], [5.64, 1.75, 6.7], [5.6, 5.11, 8.56], [1.96, 5.15, 8.42], [7.46, 2.19, 9.97], [3.7, 2.12, 9.94], [7.66, 5.64, 12.04], [3.76, 5.63, 12.03], [3.74, 2.2, 14.08], [7.56, 2.3, 14.16], [5.64, 5.08, 15.55], [1.96, 5.08, 15.69], [5.64, 1.66, 17.35], [1.88, 1.66, 17.38], [7.51, 4.52, 18.85], [3.78, 4.5, 18.9], [3.76, 1.07, 20.6], [7.52, 1.08, 20.6], [1.85, 3.91, 22.09], [5.66, 3.96, 22.11], [7.52, 10.34, 2.02], [3.75, 10.28, 2.06], [5.64, 7.45, 3.42], [9.39, 7.43, 3.46], [5.68, 10.86, 5.29], [9.37, 10.84, 5.24], [3.77, 7.98, 6.71], [7.47, 7.92, 6.7], [8.5, 10.85, 10.84], [3.68, 11.35, 8.44], [9.33, 8.58, 9.86], [5.6, 8.52, 9.96], [9.77, 11.97, 12.48], [4.98, 11.82, 11.98], [5.63, 8.44, 14.11], [9.4, 8.48, 14.21], [7.5, 11.31, 15.69], [3.72, 11.31, 15.7], [7.5, 7.89, 17.36], [3.77, 7.88, 17.37], [9.41, 10.75, 18.86], [5.64, 10.73, 18.92], [5.64, 7.3, 20.61], [9.4, 7.31, 20.6], [3.73, 10.14, 22.09], [7.54, 10.2, 22.11], [-2.32, 5.1, 12.28]]}, "notes_on_the_results": {"doubts": ["For Cl in place of Co, with one Co vacancy, at the boundary: its route along [1-10] passes a form with an atom on another element's site, and such routes weren't sought systematically.", "For Cl in place of Co, with one Co vacancy, at the boundary: its route along [33-2] passes a form with an atom on another element's site, and such routes weren't sought systematically.", "For Cl in place of Co, with one Co vacancy, at the boundary: its highest hop along [33-2] moves 4 atoms at once, by 7.8 Å in all, in a cell only 8.4 Å wide, so its barrier may depend on that width.", "For Cl in place of Co, with one Co vacancy, in the perfect crystal: its route in any direction passes a form with an atom on another element's site, and such routes weren't sought systematically."]}, "run_times": ["search for forms and paths on the learned potential PET-MAD, 2 runs (179 atoms): 96 to 17,140 s each on 16 vCPUs (AMD EPYC, AMD EPYC 9755).", "r²SCAN relaxations of forms, paths and saddles in the DFT code, 86 runs (95 to 179 atoms): 155 to 7,083 s each on 8 vCPUs (AMD EPYC, AMD EPYC 9755, Intel Xeon).", "search for forms and paths on the learned potential PET-MAD, 19 runs (95 to 179 atoms): 5 to 3,248 s each on 8 vCPUs (AMD EPYC, AMD EPYC 9755, Intel Xeon).", "r²SCAN relaxations of forms, paths and saddles in the DFT code, 18 runs (179 atoms): 12 to 54 s each on one H100.", "force constants on the learned potential PET-MAD, from which DFT's optimiser starts, 13 runs (179 atoms): 61 to 142 s each on 8 vCPUs (AMD EPYC, AMD EPYC 9755, Intel Xeon).", "r²SCAN single point, with a search for lower electronic states, in the DFT code, 20 runs (179 to 324 atoms): 56 to 117 s each on one H100.", "PBEsol stresses of the perfect crystal, for its lattice, in the DFT code (3 atoms): 6 s on 16 vCPUs (AMD EPYC).", "PBEsol single point, with a search for lower electronic states, in the DFT code, 10 runs (179 to 180 atoms): 24 to 29 s each on one H100.", "RPBE stresses of the perfect crystal, for its lattice, in the DFT code (3 atoms): 6 s on 16 vCPUs (AMD EPYC).", "RPBE single point, with a search for lower electronic states, in the DFT code, 9 runs (179 atoms): 25 to 46 s each on one H100.", "RPBE single point, with a search for lower electronic states, in the DFT code (180 atoms): 26 s on one H200.", "r²SCAN single point, with a search for lower electronic states, in the DFT code, 8 runs (95 to 96 atoms): 330 to 526 s each on 8 vCPUs (AMD EPYC, AMD EPYC 9755).", "PBEsol single point, with a search for lower electronic states, in the DFT code, 3 runs (95 to 96 atoms): 149 to 171 s each on 8 vCPUs (AMD EPYC).", "RPBE single point, with a search for lower electronic states, in the DFT code, 3 runs (95 to 96 atoms): 137 to 180 s each on 8 vCPUs (AMD EPYC).", "r²SCAN relaxation (95 atoms): 104 s on 8 vCPUs (AMD EPYC 9755).", "r²SCAN relaxation (323 atoms): 13 s on one H100."]}